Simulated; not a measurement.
{"series": "Ti clusters on bare C54-TiSi₂(001)", "what_changes": "the number of atoms", "about": "These values are gathered from the members' own records, and the series may have further members that aren't given here. A pair of members is compared in the methods that have both. The methods disagree on it if two put it in opposite orders, each by more than any stated margin, and it's otherwise too close to tell if one is within that margin. Signs are counted likewise. A percentage is null where the mean size is within the margin. Agreement between methods doesn't show that they're right.", "quantities": [{"quantity": "energy per atom over the bulk metal, in eV", "methods_and_checks": ["Slab DFT in our DFT code, on the lowest flat and heaped clusters that a search with learned potentials and DFT found. Each semilocal method relaxed those, and any hybrid's or VASP's values are single points. A positive binding is a gain. One that breaks or much stretches a bond of the slab counts as reacted, and is used only where no other was found, or where most clusters react. A cluster is heaped if an atom sits on top of others, or stands over 1.2 Å above one and clearly further from the slab, so an upright one counts. Any other is called flat, and can be tilted, puckered or even three-dimensional. Either may be a saddle. This method missed our own marks against measurements. In r²SCAN+rVV10, dimers' binding on metals had a median error of 47% (0.09 eV; always guessing the measured median gives 34%), too strong in 6 of 14, with the right sign in 10 of 11 changes over 0.1 eV. Lone atoms' binding, nearly all on metals, had a median error of 26% (0.53 eV; always guessing the measured median gives 15%), too strong in 21 of 26, with the right sign in 48 of 62 changes over 0.1 eV. Whether the flat cluster of six is the lower gave the observed wetting in 50 of 59 pairs, and wrongly said 'wets' in 9 and 'does not wet' in 0, while guessing that metals alone are wetted gets 50. No nitride, silica or passivated face was among these. The search can miss a form's lowest cluster, and the slab, its mesh or a sheet's cell can be too small. A search of twice the effort from another seed, on 25 random pairs whose surface mostly stays intact, ended over 0.1 eV lower for 8 of 129 structures and as much higher for 1 (by at most 1.2 eV, or 11% of that one's binding against free atoms). It found 6 forms that the first hadn't, and missed 3. With a denser mesh (and a metal one layer thicker) or a wider sheet, the binding per atom of 12 clusters of four against free atoms moved by at most 0.09 eV (2%). Heaped less flat moved by at most 0.11 eV (10% of its mean size), but for one case whose new search missed the lowest heap, by 2.0 eV."], "members": [{"member": "2 atoms", "note": "The surface reacts, and a lower structure may well have been missed.", "r²SCAN+rVV10": -0.94, "RPBE": -0.59, "PBEsol": -0.48}, {"member": "3 atoms", "note": "The surface reacts, and a lower structure may well have been missed.", "r²SCAN+rVV10": -0.25, "RPBE": -0.14, "PBEsol": 0.01}], "agreement": {"margin": 0.04, "all methods": {"on_each_member's_sign": {"agree": 1, "disagree": 0, "too_close_to_tell": 1}, "on_each_pair's_order": {"agree": 1, "disagree": 0}}, "RPBE against r²SCAN+rVV10": {"on_each_member's_sign": {"agree": 2, "disagree": 0}, "on_each_pair's_order": {"agree": 1, "disagree": 0}, "mean_difference": 0.23, "mean_absolute_difference_as_percent_of_the_mean_size": 38.7, "mean_absolute_difference_in_changes_between_members_as_percent_of_their_mean_size": 34.8}, "PBEsol against r²SCAN+rVV10": {"on_each_member's_sign": {"agree": 1, "disagree": 0, "too_close_to_tell": 1}, "on_each_pair's_order": {"agree": 1, "disagree": 0}, "mean_difference": 0.36, "mean_absolute_difference_as_percent_of_the_mean_size": 60.5, "mean_absolute_difference_in_changes_between_members_as_percent_of_their_mean_size": 29.0}}}]}